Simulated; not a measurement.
{"reaction": "TiI4 + SiF2 → Ti(SiF2I)I3", "what": "Insertion in the gas: SiF2 inserts into the Ti–I bond.", "about": "One reaction of two uncharged molecules in the gas. The first is a precursor for atomic layer or chemical vapour deposition, a fragment of one or the product of its earlier exchanges, and the other a co-reactant, etchant, by-product or radical that it may meet. Such reactions run where doses overlap, and are only analogues of those on a surface. The reaction was listed by rule, so the same pair may react faster in another way, and its molecules may never have been made. Each is taken as a monomer, though some, such as BH3 and many of Al's, dimerise. Formulas show which atoms are joined, and no multiple bonds.", "method": {"program": "PySCF 2.15.1, in Gaussian basis sets with density fitting. Elements beyond Kr have scalar-relativistic core potentials, and lighter ones no relativity.", "search": "The learned potential OrbMol-v2 searched each molecule's shapes, conformers and spins. It sought the path from random guesses with the bonds half made, and by drawing the free molecules together, and followed each saddle down on both sides. Isomers of one complex are taken to interconvert freely.", "structures": "The lowest few forms of each molecule and the lowest path's saddles were relaxed in ωB97X-D3(BJ), in def2-TZVP with def2-SVP on C and H. So were that path's intermediates, and the reactants' complex and the deepest one where the potential binds them by over 34 kJ/mol, in one whole spin. That functional also gave the harmonic vibrations (by finite differences), the dipoles, the Mayer bond orders and the Hirshfeld charges, whose free atoms are spherical, spin-restricted Hartree–Fock ones.", "energies": "Single points on those structures in def2-TZVPD, with no counterpoise correction. ωB97M-V is the main method, and each molecule has the spin that is lowest in it. Open shells are unrestricted, and so is a singlet saddle, pair's complex or molecule with a partly filled d shell, where ωB97X-D3(BJ) finds that lower. Those states were tested for stability only in that functional, from which the others start. The d⁰ molecules of Cr, Ru and Os were tested too, unless a doubt says otherwise, but are taken as open shells only where all four functionals prefer that by 8 kJ/mol or more, since exact exchange favours it. Other singlet molecules are restricted and untested. r²SCAN has no exact exchange, and usually puts barriers too low. Spin–orbit coupling is left out, but for the levels of free O, OH and halogen atoms, which are from separate first-order PBE0 runs in our DFT code.", "CCSD(T)": "On restricted Hartree–Fock orbitals with a frozen core, in def2-TZVPP, plus MP2's change on going to def2-QZVPP. It isn't extrapolated to a complete basis. Transition metals' outer s and p shells, and the d shells of Ga to Br and In to I, are correlated in these valence bases with no counterpoise correction, which overbinds their saddles and complexes (by up to 26 kJ/mol, or 39%, in a few tests in MP2).", "thermal_terms": "Ideal gases at 1 bar, of rigid rotors with unscaled harmonic vibrations, each in one conformer. The entropy of modes under about 100 cm⁻¹ is damped by Grimme's formula. All the methods share these terms.", "rates": "Transition-state theory from the free reactants over each saddle, with Eckart's tunnelling. That is in series with their meeting, as hard spheres 5 Å across, and with the products' parting, by detailed balance with such a meeting (or for a single product, with its falling apart at kT/h). They're forward rates, in the limit of high pressure, with any complex in a steady state. An error of 10 kJ/mol changes one eightfold at 300 °C. The shared entropies' error can be tenfold too, and isn't in the spread."}, "known_errors": ["Against measurements on small molecules, ωB97M-V missed three of our five marks. Its reaction enthalpies are off by 7 kJ/mol on average (8%) in 27 cases with no transition metal, which passed, and by 20 (24%) in 14 with one, which missed. Its 16 rates of abstraction are off threefold on average, which passed. Its 12 other rates are off twentyfold, and their changes between like cases by 106%, which missed. The worst are its only two of transition metals: Ti(NMe2)4 with NH3 is ten million times too slow, for no known reason, and Fe(CO)4 with H2, which changes spin, 20,000 times too fast. Its 20 activation energies are off by 7 kJ/mol (42%), which missed. In that order CCSD(T), which lacks that Ti case, is off by 6%, 16%, elevenfold, eightfold and 21%. Four more cases have no calculated rate. Nearly all the rates are of silanes and germanes, and none is of Mo, W, Ru, Rh or Ir, nor of an exchange between centres, a silylation, an addition to an oxo or a transfer of O.", "In 47 random cases with a rate, most of them small, a separate search from other random starts gave one over ten times higher in 1 (2%), by 300,000 times, and over ten times lower in 2.", "DFT refines only the potential's lowest saddle for a stage, unless that fails. "], "molecules": {"TiI4": {"spin": "singlet", "reacting_bonds": ["Ti–I 2.49 Å, order 1.33"], "dipole_D": 0.0, "symmetry_number": 12}, "SiF2": {"spin": "singlet", "dipole_D": 1.09, "symmetry_number": 2}, "Ti(SiF2I)I3": {"search": "This form is from a further search, which started from a minimum that was met in seeking a path to it. It's 15 kJ/mol under the first search's in ωB97M-V, from which the path was sought.", "spin": "singlet", "reacting_bonds": ["Ti–Si 2.49 Å, order 0.90", "Si–I 2.41 Å, order 1.16"], "dipole_D": 2.72, "symmetry_number": 1}}, "the_parted_bond_in_the_product": "Ti–I 4.07 Å, order 0.07", "reaction_enthalpy_at_298_K_kJ_mol": {"ωB97M-V": -60.2, "PBE0-D3(BJ)": -71.8, "r²SCAN-D4": -63.7, "CCSD(T)": -49.3, "range": "22.5 kJ/mol, 37% of their mean size", "signs": "agree"}, "of_which_zero_point_kJ_mol": 6.4, "reaction_entropy_at_298_K_J_mol_K": -154.8, "ωB97M-V_reaction_free_energy_at_1_bar_kJ_mol": {"100 °C": -1.7, "200 °C": 14.7, "300 °C": 31.1, "400 °C": 47.4}, "paths": [{"whole_spin": "singlet", "tries": 240, "path": "The lowest found. A lower one may exist.", "stages": [{"saddle_between": "the reactants' complex and the product, by descents in DFT", "imaginary_mode_cm-1": "34i", "enthalpy_over_the_free_reactants_at_298_K_kJ_mol": {"ωB97M-V": -5.0, "PBE0-D3(BJ)": -14.5, "r²SCAN-D4": -8.8, "CCSD(T)": -2.6, "range": "11.9 kJ/mol, of values near zero", "signs": "agree"}, "of_which_zero_point_kJ_mol": 1.8, "entropy_at_298_K_J_mol_K": -144.6, "parting": ["Ti–I 2.51 Å, order 1.23"], "forming": ["Ti–Si 3.64 Å, order 0.09", "Si–I 3.26 Å, order 0.16"], "charge_on_the_first_reactants_atoms_e": 0.13, "structure_Å": "Ti 0.00 0.00 0.00; I -0.11 1.66 1.84; I -2.23 -1.10 -0.15; I 1.81 -1.61 0.56; I 0.51 1.28 -2.10; F -1.21 -1.28 -3.97; Si 0.11 -1.77 -3.18; F 1.24 -1.46 -4.28"}]}], "rates": {"°C": [100, 200, 300, 400], "log10_rate_constant_cm3_per_molecule_and_s": {"ωB97M-V": [-13.4, -13.5, -13.6, -13.6], "PBE0-D3(BJ)": [-12.1, -12.5, -12.7, -12.8], "r²SCAN-D4": [-12.9, -13.1, -13.2, -13.3], "CCSD(T)": [-13.7, -13.8, -13.8, -13.8], "range": [1.6, 1.3, 1.1, 1.0]}, "ωB97M-V_log10_chance_per_collision": [-3.9, -4.0, -4.1, -4.2], "ωB97M-V_limited_at_300_°C_by": "a saddle", "ωB97M-V_tunnelling_factor_at_the_highest_saddle": [1.0, 1.0, 1.0, 1.0]}, "doubts": ["A single product has to lose its energy in collisions, so at a reactor's low pressure the rate can be far lower, or the product may fall apart in another way.", "Some of these results are doubtful; see the notes after them."], "notes_on_the_results": {"doubts": ["TiI4 didn't converge in PW6B95-D3(BJ).", "Its highest saddle lies below the free reactants in electronic energy, where transition-state theory overstates the rate. No barrier was sought on the way into the complex before it."]}, "run_times": ["search over shapes, conformers and spins, with the learned potential OrbMol-v2, 3 runs (3 to 8 atoms): 10 to 30 s each on 4 vCPUs (AMD EPYC).", "ωB97X-D3(BJ) relaxations and vibrations, and single points in four functionals, in PySCF (5 atoms): 1,523 s on 8 vCPUs (Intel Xeon).", "ωB97X-D3(BJ) relaxations and vibrations, and single points in four functionals, in PySCF (3 atoms): 40 s on 4 vCPUs (AMD EPYC).", "ωB97X-D3(BJ) relaxations and vibrations, and single points in four functionals, in PySCF, 2 runs (8 atoms): 900 to 1,189 s each on 16 vCPUs (AMD EPYC).", "search for a reaction's path, with the learned potential OrbMol-v2, 2 runs (8 atoms): 144 to 354 s each on 16 vCPUs (AMD EPYC).", "ωB97X-D3(BJ) saddle search and vibrations, and single points in four functionals, in PySCF (8 atoms): 2,481 s on 16 vCPUs (AMD EPYC).", "CCSD(T) in a triple-zeta basis, and MP2 in that and a quadruple-zeta one, in PySCF, 2 runs (8 atoms): 4,851 to 5,701 s each on 32 vCPUs (AMD EPYC, Intel Xeon).", "CCSD(T) in a triple-zeta basis, and MP2 in that and a quadruple-zeta one, in PySCF (5 atoms): 2,501 s on 16 vCPUs (AMD EPYC).", "CCSD(T) in a triple-zeta basis, and MP2 in that and a quadruple-zeta one, in PySCF (3 atoms): 43 s on 4 vCPUs (AMD EPYC)."]}